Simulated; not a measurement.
{"material": "P-3m1 CaI₂(0001) on Fdd2 Sr₃P₄(010)", "family": "junctions of semiconductors and insulators", "design": {"substrate": "Sr3P4", "film": "CaI2", "fit": 1}, "method": "One abrupt interface between two stoichiometric slabs in vacuum, at 0 K, with the film strained to the substrate. Indices are on the axes of each space group's standard setting. Each crystal was relaxed beforehand in r²SCAN+rVV10 in VASP. The learned potential PET-MAD ranked its faces and endings, and with D3 chose the arrangement, and but for magnetic metals and some other magnets set the film's thinning and inner displacements and each slab's far face, which DFT holds as they are. r²SCAN+rVV10 in our DFT code (PAW, 480 eV, dipole correction) relaxed up to 6 Å on each side of the interface, and the same atoms of each slab alone, for up to three pairs of endings. The values are those of the pair with the highest work of separation less the cost of its two cuts, which is the potential's less what the bare slabs gain in DFT. Band edges are those of the unstrained bulk crystals in HSE06, plus any spin–orbit shift from r²SCAN in VASP, lined up by the atoms' potentials in each slab's middle, and followed to the interface along any field there.", "check_against_measurements": {"summary": "The valence offsets were compared with published measurements on 103 pairs, whatever face was measured, and the conduction offsets on 40, many of them derived from measured gaps. They were 0.91 and 0.93 eV off (root mean square). Half of the valence offsets were within 0.38 eV, but 19 missed by over 1 eV, and the worst by 3.9 eV. Sorted afterwards, those with a face that is said to be made neutral by a partly filled plane, or with a warning of a field, did no better than predicting no change, and those with a gap of over 6 eV were about 1.2 eV off. The work and the dipole are unchecked. About a fifth of the library was added after this comparison: most of its magnets, ordered alloys and semimetals, every crystal of over 24 atoms, and those with Pr, Nd or a noble gas.", "properties": {"valence offset": {"bar": "missed, with a mean error in a change of 0.92 eV, against a bar of 0.35 and 1.76 for predicting no change", "least_change_taken_as_resolved": "0.95 eV"}, "conduction offset": {"bar": "missed, with a mean error in a change of 0.70 eV, against a bar of 0.35 and 1.42 for predicting no change", "least_change_taken_as_resolved": "0.95 eV"}}}, "known_limit": "Our DFT code often warns that a k-mesh, which is shifted off Γ, lacks the crystal's symmetry. For 107 bulk crystals with that warning, the HSE06 gaps were within 0.1 eV of VASP's. Its effect on the slabs is untested.", "warnings": ["Nothing tests how far the two crystals would react in time, or whether this interface could be grown. Other faces, endings or oxygen contents can give very different values."], "substrate": {"formula": "Sr3P4", "space_group": "Fdd2", "lattice_lengths_A": [14.271, 17.356, 5.837], "face": "(010)", "cells_in_the_ending": 1, "outer_planes_before_relaxing": "SrP, SrP₂ at 1.4 Å, SrP at 2.8 Å", "on_the_relaxed_bare_face": "each element's outermost atom lies at a depth of 0.0 Å for Sr and 0.0 Å for P", "hse06_gap_eV": 1.5, "r2scan_rvv10_gap_without_spin_orbit_coupling_eV": 1.08, "spin_orbit_coupling_included": true, "bare_ionisation_energy_eV": 3.76, "bare_electron_affinity_eV": 2.26}, "film": {"formula": "CaI2", "space_group": "P-3m1", "lattice_lengths_A": [4.473, 4.473, 6.988], "face": "(0001)", "cells_in_the_ending": 1, "outer_planes_before_relaxing": "I, Ca at 1.8 Å", "on_the_relaxed_bare_face": "each element's outermost atom lies at a depth of 0.0 Å for I and 1.8 Å for Ca", "note": "The lattice lengths are the unstrained crystal's, and the bare levels the strained film's.", "hse06_gap_eV": 4.28, "r2scan_rvv10_gap_without_spin_orbit_coupling_eV": 3.91, "spin_orbit_coupling_included": true, "bare_ionisation_energy_eV": 6.76, "bare_electron_affinity_eV": 2.48}, "fit": "5 cells of CaI₂(0001) on 2 of Sr₃P₄(010), with [1-100] along [101], in 83.3 Å² and 129 atoms; the film is strained by +1.0% and −4.8% in the plane and +1.7% along its normal", "values": {"valence_offset_eV": -3.09, "conduction_offset_eV": -0.31, "work_of_separation_J_per_m2": 0.23, "shortest_distance_across_A": 3.49, "interface_dipole_eV": -0.09, "alignment": "staggered (type II), with the lower conduction edge in CaI₂ and the higher valence edge in Sr₃P₄"}, "standard_errors": {}, "definitions": {"valence_offset_eV": "The film's valence edge less the substrate's.", "conduction_offset_eV": "The film's conduction edge less the substrate's.", "work_of_separation_J_per_m2": "The energy to part the interface into two relaxed slabs, with the film still strained.", "shortest_distance_across_A": "The shortest distance between an atom of the substrate and one of the film.", "interface_dipole_eV": "How far joining raises the film's levels against the substrate's, from where a common vacuum level puts them."}, "search": ["the learned potential PET-MAD, with D3's dispersion, relaxed 32 placings, and has a work of separation of 0.35 J/m² for this one", "Sr₃P₄ ends, before relaxing and in one cell of its face, in SrP, SrP₂ at 1.4 Å, SrP at 2.8 Å", "CaI₂ ends, before relaxing and in one cell of its face, in I, Ca at 1.8 Å"], "other_endings": [], "bonding": "shortest distance across 3.49 Å (I–Sr, the film's atom first); contacts within 1.17 times their covalent radii and 0.7 Å of both atoms' shortest: I–Sr 3.6 per nm² at 3.49–3.87 Å", "structure": {"cell_A": [[2.919, 7.136, 0.0], [-8.756, 7.136, 0.0], [0.0, 0.0, 60.48]], "symbols": "Sr P P Sr P P Sr Sr P P Sr P P Sr Sr P P Sr P P Sr Sr P P Sr P P Sr Sr P P Sr P P Sr Sr P P Sr P P Sr Sr P P Sr P P Sr Sr P P Sr P P Sr Sr P P Sr P P Sr Sr P P Sr P P Sr Sr P P Sr P P Sr Sr P P Sr P P Sr I Ca I I Ca I I Ca I I Ca I I Ca I I Ca I I Ca I I Ca I I Ca I I Ca I I Ca I I Ca I I Ca I I Ca I I Ca I", "substrate_atoms": 84, "positions_from_the_learned_potential_A": [[-0.11, 0.2, 7.68], [-5.95, 8.42, 7.66], [-7.28, 9.61, 8.97], [-4.4, 10.61, 9.16], [1.49, 4.75, 8.88], [-5.9, 12.97, 10.31], [-0.03, 7.07, 10.42], [-7.28, 10.68, 11.91], [-4.42, 9.38, 12.01], [-5.85, 8.29, 13.32], [-2.94, 7.14, 13.34], [-0.01, 5.98, 13.36], [1.4, 4.88, 14.68], [-1.45, 3.6, 14.76], [-5.83, 7.17, 16.26], [-0.06, 1.31, 16.35], [-4.39, 9.55, 17.66], [1.44, 3.57, 17.68], [-1.47, 4.72, 17.7], [-0.06, 5.83, 19.02], [-5.83, 14.24, 19.1], [-4.37, 10.67, 20.6], [-7.35, 9.39, 20.69], [-0.01, 1.15, 22.0], [-5.86, 7.14, 22.02], [-5.85, 13.12, 22.04], [-1.51, 4.88, 23.36], [1.47, 3.6, 23.44], [0.01, 0.03, 24.94], [-5.89, 8.44, 25.02], [-7.31, 9.55, 26.34], [-4.4, 10.7, 26.36], [1.45, 4.72, 26.38], [-5.89, 12.96, 27.69], [0.02, 7.12, 27.81], [-7.32, 10.63, 29.29], [-4.42, 9.41, 29.4], [-5.8, 8.32, 30.81], [-2.93, 7.03, 30.57], [-0.01, 6.02, 30.7], [1.35, 4.86, 31.97], [-1.56, 3.72, 32.16], [-3.03, 7.34, 7.68], [-0.11, 8.42, 7.66], [-1.44, 9.61, 8.97], [-1.49, 3.48, 9.16], [-4.35, 4.75, 8.88], [-2.98, 5.84, 10.31], [-5.87, 7.07, 10.42], [-1.44, 10.68, 11.91], [-1.51, 2.25, 12.01], [-0.01, 8.29, 13.32], [2.9, 7.14, 13.34], [-5.85, 5.98, 13.36], [-4.43, 4.88, 14.68], [-4.37, 10.74, 14.76], [0.01, 7.17, 16.26], [-2.97, 8.44, 16.35], [-1.47, 2.42, 17.66], [-1.48, 10.7, 17.68], [-4.39, 11.85, 17.7], [-5.89, 5.83, 19.02], [-2.91, 7.1, 19.1], [-1.45, 3.54, 20.6], [-1.51, 9.39, 20.69], [-2.93, 8.29, 22.0], [-0.02, 7.14, 22.02], [-2.93, 5.98, 22.04], [-4.43, 12.01, 23.36], [-4.37, 3.6, 23.44], [-2.91, 7.17, 24.94], [-0.06, 8.44, 25.02], [-1.47, 9.55, 26.34], [-1.48, 3.57, 26.36], [-4.39, 4.72, 26.38], [-2.97, 5.82, 27.68], [-5.82, 7.12, 27.81], [-1.48, 10.62, 29.29], [-1.51, 2.28, 29.41], [0.02, 8.3, 30.8], [-5.86, 14.18, 30.59], [-5.83, 6.04, 30.73], [-4.47, 4.85, 31.97], [-4.46, 10.87, 32.12], [1.59, 5.79, 52.82], [0.0, 7.72, 51.01], [-1.0, 5.38, 49.2], [1.48, 5.91, 45.72], [-0.1, 7.84, 43.91], [-1.1, 5.49, 42.1], [1.35, 6.04, 38.67], [-0.25, 7.96, 36.92], [-1.26, 5.62, 35.06], [-6.58, 8.64, 52.82], [0.59, 3.44, 51.01], [-0.41, 1.1, 49.2], [-6.69, 8.76, 45.72], [0.48, 3.55, 43.91], [-0.51, 1.2, 42.1], [-6.88, 8.91, 38.77], [0.31, 3.68, 36.95], [-0.67, 1.35, 34.98], [-2.5, 7.21, 52.82], [-4.08, 9.15, 51.01], [-5.08, 6.81, 49.2], [-2.61, 7.33, 45.72], [-4.19, 9.26, 43.91], [-5.18, 6.91, 42.1], [-2.7, 7.37, 38.72], [-4.32, 9.36, 37.1], [-5.35, 7.13, 35.1], [-3.08, 11.49, 52.82], [-7.59, 6.3, 51.01], [-5.67, 11.09, 49.2], [-3.19, 11.61, 45.72], [-7.69, 6.41, 43.91], [-5.77, 11.19, 42.1], [-3.29, 11.77, 38.74], [-7.79, 6.59, 36.96], [-5.85, 11.3, 35.23], [-1.91, 2.93, 52.82], [-3.5, 4.87, 51.01], [-1.58, 9.66, 49.2], [-2.02, 3.05, 45.72], [-3.6, 4.98, 43.91], [-1.68, 9.77, 42.1], [-2.2, 3.17, 38.66], [-3.8, 5.11, 36.87], [-1.9, 9.83, 35.09]], "relaxed_positions_A": [[-0.11, 0.2, 7.68], [-5.95, 8.42, 7.66], [-7.28, 9.61, 8.97], [-4.4, 10.61, 9.16], [1.49, 4.75, 8.88], [-5.9, 12.97, 10.31], [-0.03, 7.07, 10.42], [-7.28, 10.68, 11.91], [-4.42, 9.38, 12.01], [-5.85, 8.29, 13.32], [-2.94, 7.14, 13.34], [-0.01, 5.98, 13.36], [1.4, 4.88, 14.68], [-1.45, 3.6, 14.76], [-5.83, 7.17, 16.26], [-0.06, 1.31, 16.35], [-4.39, 9.55, 17.66], [1.44, 3.57, 17.68], [-1.47, 4.72, 17.7], [-0.06, 5.83, 19.02], [-5.83, 14.24, 19.1], [-4.37, 10.67, 20.6], [-7.35, 9.39, 20.69], [-0.01, 1.15, 22.0], [-5.86, 7.14, 22.02], [-5.85, 13.12, 22.04], [-1.51, 4.88, 23.36], [1.47, 3.6, 23.44], [0.01, 0.03, 24.94], [-5.89, 8.44, 25.02], [-7.31, 9.55, 26.34], [-4.4, 10.7, 26.36], [1.45, 4.72, 26.38], [-5.88, 12.96, 27.68], [0.03, 7.13, 27.79], [-7.32, 10.65, 29.28], [-4.45, 9.42, 29.42], [-5.85, 8.31, 30.82], [-2.95, 7.04, 30.55], [-0.01, 6.01, 30.68], [1.34, 4.87, 32.01], [-1.57, 3.72, 32.1], [-3.03, 7.34, 7.68], [-0.11, 8.42, 7.66], [-1.44, 9.61, 8.97], [-1.49, 3.48, 9.16], [-4.35, 4.75, 8.88], [-2.98, 5.84, 10.31], [-5.87, 7.07, 10.42], [-1.44, 10.68, 11.91], [-1.51, 2.25, 12.01], [-0.01, 8.29, 13.32], [2.9, 7.14, 13.34], [-5.85, 5.98, 13.36], [-4.43, 4.88, 14.68], [-4.37, 10.74, 14.76], [0.01, 7.17, 16.26], [-2.97, 8.44, 16.35], [-1.47, 2.42, 17.66], [-1.48, 10.7, 17.68], [-4.39, 11.85, 17.7], [-5.89, 5.83, 19.02], [-2.91, 7.1, 19.1], [-1.45, 3.54, 20.6], [-1.51, 9.39, 20.69], [-2.93, 8.29, 22.0], [-0.02, 7.14, 22.02], [-2.93, 5.98, 22.04], [-4.43, 12.01, 23.36], [-4.37, 3.6, 23.44], [-2.91, 7.17, 24.94], [-0.06, 8.44, 25.02], [-1.47, 9.55, 26.34], [-1.48, 3.57, 26.36], [-4.39, 4.72, 26.38], [-2.96, 5.82, 27.68], [-5.82, 7.13, 27.8], [-1.48, 10.65, 29.28], [-1.54, 2.28, 29.43], [-0.03, 8.29, 30.81], [-5.89, 14.19, 30.57], [-5.84, 6.04, 30.72], [-4.47, 4.87, 32.01], [-4.47, 10.88, 32.06], [1.56, 5.78, 52.88], [-0.03, 7.71, 51.08], [-1.03, 5.37, 49.26], [1.45, 5.9, 45.79], [-0.13, 7.83, 43.98], [-1.12, 5.48, 42.16], [1.34, 6.03, 38.69], [-0.26, 7.95, 36.89], [-1.25, 5.63, 35.05], [-6.61, 8.63, 52.88], [0.56, 3.43, 51.08], [-0.44, 1.09, 49.26], [-6.72, 8.75, 45.79], [0.46, 3.54, 43.98], [-0.54, 1.19, 42.16], [-6.89, 8.92, 38.78], [0.32, 3.68, 36.88], [-0.67, 1.34, 35.01], [-2.52, 7.2, 52.88], [-4.11, 9.14, 51.08], [-5.11, 6.8, 49.26], [-2.63, 7.32, 45.79], [-4.21, 9.25, 43.98], [-5.21, 6.9, 42.16], [-2.72, 7.36, 38.73], [-4.32, 9.36, 37.06], [-5.37, 7.14, 35.11], [-3.11, 11.48, 52.88], [-7.61, 6.29, 51.08], [-5.7, 11.08, 49.26], [-3.22, 11.6, 45.79], [-7.72, 6.4, 43.98], [-5.79, 11.18, 42.16], [-3.29, 11.77, 38.74], [-7.8, 6.59, 36.95], [-5.85, 11.33, 35.23], [-1.94, 2.92, 52.88], [-3.53, 4.86, 51.08], [-1.61, 9.65, 49.26], [-2.05, 3.04, 45.79], [-3.63, 4.97, 43.98], [-1.71, 9.76, 42.16], [-2.19, 3.17, 38.65], [-3.8, 5.11, 36.8], [-1.91, 9.82, 35.1]], "largest_force_eV_per_A": 0.012}, "run_times": ["structure search with the learned potential PET-MAD and D3 (129 atoms): 187 s on 16 vCPUs (Intel Xeon).", "r²SCAN+rVV10 potentials and edges of a bulk crystal in our DFT code, 2 runs (3 to 14 atoms): 3 to 8 s each on 16 vCPUs (AMD EPYC).", "HSE06 band edges of a bulk crystal in our DFT code, 2 runs (3 to 14 atoms): 5 to 17 s each on 16 vCPUs (AMD EPYC).", "r²SCAN+rVV10 relaxation of a slab in our DFT code, 3 runs (45 to 129 atoms): 27 to 690 s each on 16 vCPUs (AMD EPYC, Intel Xeon).", "r²SCAN+rVV10 single point of a slab in our DFT code, 3 runs (45 to 129 atoms): 28 to 170 s each on 16 vCPUs (AMD EPYC)."]}